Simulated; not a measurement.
{"material": "amorphous Si₆₅Ta₁₃Y₁₂Al₁₀ oxide", "family": "silicate, aluminate and oxynitride glasses", "design": {"Al": 10, "Mg": 0, "Sr": 0, "La": 0, "Y": 12, "Sc": 0, "Ta": 13, "Ti": 0, "nitrogen": 0}, "nominal_atomic_percent": {"Si": 22.0, "Ta": 4.4, "Y": 4.06, "Al": 3.38, "O": 66.16}, "method": "One small cell of this glass, which a learned potential quenched from the melt. r²SCAN in the DFT code relaxed the atoms without spin, in a cell whose volume the potential had set, and HSE06 was run on the result. A gap lies between a cell's highest filled and lowest empty levels at Γ, so tail and defect states count. The formation energy is from the elements' crystals and O₂ and N₂ molecules, with no correction. The quench is many orders of magnitude faster than any real melt's, and the glass has no hydrogen or pores, so a deposited film may be denser or lighter. This composition may crystallise or unmix when it is really melted.", "check_against_measurements": "None of these values has been checked against measurements.", "atoms_in_the_cell": {"Al": 3, "O": 55, "Si": 18, "Ta": 4, "Y": 3}, "shows_crystalline_order": false, "formation_energy_ev_per_atom": -3.019, "r2scan_gap_ev": 4.194, "hse06_gap_ev": 5.408, "relaxation": {"converged": true, "steps": 9, "energy_change_ev": -0.209, "largest_force_left_ev_per_angstrom": 0.023}, "structure_from_the_learned_potential": {"cubic_cell_side_angstrom": 10.71, "positions_angstrom": {"Al": [[0.775, 6.885, 7.526], [4.96, 7.986, 3.803], [6.238, 5.166, 7.892]], "O": [[6.637, 7.879, 4.134], [6.77, 7.121, 1.237], [10.112, 1.855, 4.541], [0.063, 6.684, 9.372], [4.433, 9.789, 3.598], [8.795, 3.371, 2.783], [4.786, 3.004, 0.724], [3.605, 3.271, 7.62], [2.59, 1.087, 3.578], [6.489, 2.189, 5.944], [2.69, 10.185, 5.64], [9.125, 3.78, 6.007], [6.911, 1.696, 2.478], [10.427, 5.695, 6.899], [4.986, 0.14, 6.744], [7.884, 5.611, 7.592], [2.726, 5.064, 5.759], [10.227, 0.343, 6.599], [6.296, 3.8, 3.838], [9.096, 8.691, 5.043], [6.137, 4.185, 9.355], [5.019, 0.371, 1.254], [2.534, 0.885, 7.765], [2.79, 6.986, 10.531], [5.148, 6.528, 8.186], [3.45, 9.103, 7.973], [2.355, 6.355, 8.165], [0.277, 8.583, 7.761], [4.119, 1.426, 9.574], [6.967, 4.104, 1.242], [1.901, 3.069, 9.484], [3.945, 7.343, 5.006], [0.286, 4.277, 3.681], [8.893, 8.166, 0.158], [1.105, 5.553, 1.381], [1.452, 7.357, 5.839], [2.693, 1.432, 1.037], [4.344, 7.557, 2.177], [0.442, 2.089, 2.227], [8.504, 6.134, 5.033], [7.408, 9.578, 1.912], [4.092, 2.95, 5.11], [9.415, 2.015, 8.063], [2.526, 3.605, 2.61], [4.985, 8.171, 10.356], [6.597, 0.025, 4.617], [9.357, 10.172, 9.065], [1.777, 9.232, 3.461], [4.865, 5.558, 0.506], [5.712, 4.636, 6.329], [8.839, 7.503, 2.756], [1.443, 2.89, 6.201], [7.601, 0.169, 7.172], [0.883, 8.989, 0.228], [2.115, 6.187, 3.537]], "Si": [[2.972, 2.194, 8.677], [2.6, 6.505, 5.101], [6.422, 0.604, 6.138], [2.065, 2.044, 2.369], [10.211, 2.889, 3.301], [5.217, 7.113, 0.853], [5.741, 4.211, 0.183], [2.981, 3.542, 6.147], [3.462, 10.457, 7.079], [5.672, 3.436, 5.309], [8.938, 5.38, 6.421], [9.08, 0.418, 7.82], [8.229, 7.564, 4.308], [8.021, 8.081, 1.493], [2.89, 10.265, 4.0], [7.212, 3.304, 2.606], [4.205, 1.538, 0.462], [1.496, 4.861, 2.784]], "Ta": [[6.206, 0.014, 2.733], [3.785, 7.491, 8.928], [10.349, 8.561, 9.683], [10.338, 2.395, 6.361]], "Y": [[0.325, 9.238, 5.556], [1.998, 7.769, 1.701], [1.573, 5.186, 9.967]]}}, "structure_relaxed_by_dft": {"cubic_cell_side_angstrom": 10.71, "positions_angstrom": {"Al": [[0.723, 6.912, 7.499], [4.963, 7.946, 3.83], [6.236, 5.129, 7.901]], "O": [[6.638, 7.858, 4.148], [6.792, 7.165, 1.207], [10.149, 1.832, 4.566], [10.701, 6.757, 9.355], [4.478, 9.771, 3.617], [8.794, 3.315, 2.827], [4.834, 2.983, 0.765], [3.65, 3.238, 7.606], [2.629, 1.05, 3.539], [6.467, 2.208, 5.934], [2.688, 10.169, 5.614], [9.073, 3.769, 5.974], [6.892, 1.691, 2.476], [10.44, 5.61, 6.95], [5.0, 0.128, 6.709], [7.887, 5.585, 7.629], [2.739, 5.098, 5.813], [10.197, 0.411, 6.59], [6.303, 3.824, 3.824], [9.084, 8.715, 5.066], [6.128, 4.137, 9.357], [4.991, 0.367, 1.284], [2.559, 0.863, 7.745], [2.778, 6.832, 10.526], [5.103, 6.466, 8.223], [3.462, 9.075, 7.937], [2.295, 6.381, 8.157], [0.24, 8.619, 7.718], [4.123, 1.433, 9.575], [7.033, 4.093, 1.224], [1.88, 3.057, 9.423], [3.902, 7.364, 5.02], [0.276, 4.258, 3.685], [8.963, 8.284, 0.249], [1.08, 5.532, 1.389], [1.37, 7.353, 5.795], [2.679, 1.478, 0.999], [4.356, 7.524, 2.195], [0.447, 2.07, 2.244], [8.508, 6.155, 5.088], [7.397, 9.594, 1.957], [4.082, 2.997, 5.081], [9.43, 2.093, 8.049], [2.515, 3.59, 2.616], [4.895, 8.127, 10.368], [6.653, 0.032, 4.629], [9.396, 10.259, 9.075], [1.825, 9.204, 3.398], [4.946, 5.542, 0.534], [5.723, 4.662, 6.301], [8.84, 7.507, 2.794], [1.467, 2.916, 6.212], [7.611, 0.225, 7.194], [0.978, 9.0, 0.104], [2.118, 6.162, 3.535]], "Si": [[2.977, 2.178, 8.661], [2.56, 6.518, 5.105], [6.444, 0.62, 6.141], [2.071, 2.033, 2.362], [10.221, 2.863, 3.32], [5.225, 7.098, 0.862], [5.773, 4.188, 0.19], [2.997, 3.564, 6.162], [3.478, 10.431, 7.053], [5.664, 3.459, 5.29], [8.933, 5.363, 6.451], [9.09, 0.496, 7.834], [8.232, 7.568, 4.347], [8.037, 8.11, 1.534], [2.917, 10.226, 3.978], [7.212, 3.293, 2.603], [4.209, 1.537, 0.465], [1.487, 4.846, 2.788]], "Ta": [[6.19, 0.018, 2.766], [3.758, 7.453, 8.912], [10.339, 8.617, 9.665], [10.341, 2.461, 6.361]], "Y": [[0.294, 9.306, 5.566], [1.999, 7.705, 1.633], [1.438, 5.168, 9.918]]}}, "run_times": ["a learned potential's quench at 7 K/ps in LAMMPS, 4 melts to a run, 4 runs (399 to 402 atoms): 3,354 to 4,315 s each on 4 vCPUs (AMD EPYC).", "a learned potential's quench of 6 small cells in LAMMPS (80 atoms): 338 s on 4 vCPUs (AMD EPYC).", "r²SCAN relaxation, 6 runs (77 to 83 atoms): 47 to 110 s each on 16 vCPUs (Intel Xeon).", "r²SCAN single point, 6 runs (77 to 83 atoms): 8 to 23 s each on 16 vCPUs (Intel Xeon).", "HSE06 single point, 6 runs (77 to 83 atoms): 16 to 28 s each on 16 vCPUs (Intel Xeon)."]}